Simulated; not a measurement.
{"series": "Pairs of W on a site of Hf with a defect on a site of Zr in polar Hf0.5Zr0.5O2 with its cations ordered, at the charge +1", "what_changes": "the partner", "about": "These values are gathered from the members' own records, and the series may have further members that aren't given here. A pair of members is compared in the methods that have both. The methods disagree on it if two put it in opposite orders, each by more than any stated margin, and it's otherwise too close to tell if one is within that margin. Signs are counted likewise. A percentage is null where the mean size is within the margin. Agreement between methods doesn't show that they're right.", "quantities": [{"quantity": "the relaxation volume with the Fermi level tied to the conduction band's edge, in Å³", "methods_and_checks": ["Plane-wave PAW DFT, from supercells' stresses, with each method on its own lattice. Against measurements, and as a share of their mean size, HSE06 missed the volumes of 12 dopants in Si, Ge, GaAs and diamond by 20% on average, the pressure shifts of 16 levels in Si, Ge, GaAs and InP by 19%, and the traceless dipoles of 6 defects in Si and diamond by 26%, with every clear sign right. Most of those levels' shifts are largely the band's own. No other host was checked, and so no oxide or nitride."], "members": [{"member": "Al on a site of Zr", "HSE06": -5.5, "DD-r²SCAN": -5.9, "r²SCAN": -5.4}, {"member": "La on a site of Zr", "HSE06": 12.0, "DD-r²SCAN": 11.7, "r²SCAN": 12.0}, {"member": "Y on a site of Zr", "HSE06": 4.6, "DD-r²SCAN": 4.4, "r²SCAN": 4.8}], "agreement": {"margin": 0.7, "all methods": {"on_each_member's_sign": {"agree": 3, "disagree": 0}, "on_each_pair's_order": {"agree": 3, "disagree": 0}}, "DD-r²SCAN against HSE06": {"on_each_member's_sign": {"agree": 3, "disagree": 0}, "on_each_pair's_order": {"agree": 3, "disagree": 0}, "mean_difference": -0.3, "mean_absolute_difference_as_percent_of_the_mean_size": 4.1, "mean_absolute_difference_in_changes_between_members_as_percent_of_their_mean_size": 1.1}, "r²SCAN against HSE06": {"on_each_member's_sign": {"agree": 3, "disagree": 0}, "on_each_pair's_order": {"agree": 3, "disagree": 0}, "mean_difference": 0.1, "mean_absolute_difference_as_percent_of_the_mean_size": 1.4, "mean_absolute_difference_in_changes_between_members_as_percent_of_their_mean_size": 1.1}}}]}